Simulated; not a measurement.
{"reaction": "Pt(CO)3(OH2) → Pt(CO)3 + H2O", "what": "Loss of OH2 from aquatricarbonylplatinum as a neutral molecule, in the gas", "ligands": {"CO": "carbonyl", "OH2": "aqua"}, "about": "Each species is calculated as one uncharged molecule in vacuum, in its lowest form found, whatever its form in a real solid, liquid or vapour. Molecules are chosen to fill series, and some have never been made.", "series": ["Loss of L from Pt(CO)3L as a neutral molecule, in the gas"], "method": {"program": "The DFT code, in Gaussian basis sets, with all electrons and scalar relativity (X2C).", "structures": "Shapes, conformers and spins were searched with the learned potential OrbMol-v2. The lowest few of each spin were then relaxed in PBE0-D3(BJ), which also gave the harmonic vibrations. That used x2c-TZVPPall on C and H, and the energies' basis on other atoms."}, "no_result": "No intact minimum of Pt(CO)3(OH2) was found: in PBE0-D3(BJ) it rearranged as it relaxed, with 1 O–Pt bond broken.", "run_times": ["search over shapes, conformers and spins, with the learned potential OrbMol-v2, 3 runs (3 to 10 atoms): 13 to 45 s each on 4 vCPUs (AMD EPYC).", "PBE0-D3(BJ) relaxations and vibrations, in the DFT code (10 atoms): 121 s on 8 vCPUs (AMD EPYC).", "PBE0-D3(BJ) relaxations and vibrations, in the DFT code, 2 runs (3 to 7 atoms): 7 to 726 s each on 4 vCPUs (AMD EPYC).", "single points in four functionals, with PBE0's charges and bond orders, in the DFT code, 2 runs (3 to 7 atoms): 13 to 111 s each on 4 vCPUs (AMD EPYC)."]}